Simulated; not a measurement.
{"reaction": "WH3(O)F + SiH4 → WH4(O) + SiH3F", "what": "Exchange of ligands in the gas: F on W changes places with H on the Si of SiH4.", "about": "One reaction of two uncharged molecules in the gas. The first is a precursor for atomic layer or chemical vapour deposition, a fragment of one or the product of its earlier exchanges, and the other a co-reactant, etchant, by-product or radical that it may meet. Such reactions run where doses overlap, and are only analogues of those on a surface. The reaction was listed by rule, so the same pair may react faster in another way, and its molecules may never have been made. Each is taken as a monomer, though some, such as BH3 and many of Al's, dimerise. Formulas show which atoms are joined, and no multiple bonds.", "method": {"program": "PySCF 2.15.1, in Gaussian basis sets with density fitting. Elements beyond Kr have scalar-relativistic core potentials, and lighter ones no relativity.", "search": "The learned potential OrbMol-v2 searched each molecule's shapes, conformers and spins. It sought the path from random guesses with the bonds half made, and by drawing the free molecules together, and followed each saddle down on both sides. Isomers of one complex are taken to interconvert freely.", "structures": "The lowest few forms of each molecule and the lowest path's saddles were relaxed in ωB97X-D3(BJ), in def2-TZVP with def2-SVP on C and H. So were that path's intermediates, and the reactants' complex and the deepest one where the potential binds them by over 34 kJ/mol, in one whole spin. That functional also gave the harmonic vibrations (by finite differences), the dipoles, the Mayer bond orders and the Hirshfeld charges, whose free atoms are spherical, spin-restricted Hartree–Fock ones. A structure that is marked as repeated is ωB97X-V's instead, as are its vibrations.", "energies": "Single points on those structures in def2-TZVPD, with no counterpoise correction. ωB97M-V is the main method, and each molecule has the spin that is lowest in it. Open shells are unrestricted, and so is a singlet saddle, pair's complex or molecule with a partly filled d shell, where ωB97X-D3(BJ) finds that lower. Those states were tested for stability only in that functional, from which the others start. The d⁰ molecules of Cr, Ru and Os were tested too, unless a doubt says otherwise, but are taken as open shells only where all four functionals prefer that by 8 kJ/mol or more, since exact exchange favours it. Other singlet molecules are restricted and untested. r²SCAN has no exact exchange, and usually puts barriers too low. Spin–orbit coupling is left out, but for the levels of free O, OH and halogen atoms, which are from separate first-order PBE0 runs in our DFT code.", "CCSD(T)": "On restricted Hartree–Fock orbitals with a frozen core, in def2-TZVPP, plus MP2's change on going to def2-QZVPP. It isn't extrapolated to a complete basis. Transition metals' outer s and p shells, and the d shells of Ga to Br and In to I, are correlated in these valence bases with no counterpoise correction, which overbinds their saddles and complexes (by up to 26 kJ/mol, or 39%, in a few tests in MP2).", "thermal_terms": "Ideal gases at 1 bar, of rigid rotors with unscaled harmonic vibrations, each in one conformer. The entropy of modes under about 100 cm⁻¹ is damped by Grimme's formula. All the methods share these terms.", "rates": "Transition-state theory from the free reactants over each saddle, with Eckart's tunnelling. That is in series with their meeting, as hard spheres 5 Å across, and with the products' parting, by detailed balance with such a meeting (or for a single product, with its falling apart at kT/h). They're forward rates, in the limit of high pressure, with any complex in a steady state. An error of 10 kJ/mol changes one eightfold at 300 °C. The shared entropies' error can be tenfold too, and isn't in the spread."}, "known_errors": ["Against measurements on small molecules, ωB97M-V missed three of our five marks. Its reaction enthalpies are off by 7 kJ/mol on average (8%) in 27 cases with no transition metal, which passed, and by 20 (24%) in 14 with one, which missed. Its 16 rates of abstraction are off threefold on average, which passed. Its 12 other rates are off twentyfold, and their changes between like cases by 106%, which missed. The worst are its only two of transition metals: Ti(NMe2)4 with NH3 is ten million times too slow, for no known reason, and Fe(CO)4 with H2, which changes spin, 20,000 times too fast. Its 20 activation energies are off by 7 kJ/mol (42%), which missed. In that order CCSD(T), which lacks that Ti case, is off by 6%, 16%, elevenfold, eightfold and 21%. Four more cases have no calculated rate. Nearly all the rates are of silanes and germanes, and none is of Mo, W, Ru, Rh or Ir, nor of an exchange between centres, a silylation, an addition to an oxo or a transfer of O.", "In 47 random cases with a rate, most of them small, a separate search from other random starts gave one over ten times higher in 1 (2%), by 300,000 times, and over ten times lower in 2.", "DFT refines only the potential's lowest saddle for a stage, unless that fails. "], "molecules": {"WH3(O)F": {"spin": "singlet", "reacting_bonds": ["W–F 1.87 Å, order 0.95"], "charges_e": ["W +0.67"], "dipole_D": 1.24, "symmetry_number": 1}, "SiH4": {"spin": "singlet", "reacting_bonds": ["Si–H 1.48 Å, order 0.96"], "charges_e": ["Si +0.29"], "dipole_D": 0.0, "symmetry_number": 12}, "WH4(O)": {"spin": "singlet", "reacting_bonds": ["W–H 1.78 Å, order 0.95"], "charges_e": ["W +0.59"], "dipole_D": 1.81, "symmetry_number": 1}, "SiH3F": {"spin": "singlet", "reacting_bonds": ["Si–F 1.61 Å, order 1.06"], "charges_e": ["Si +0.43"], "dipole_D": 1.32, "symmetry_number": 3}}, "reaction_enthalpy_at_298_K_kJ_mol": {"ωB97M-V": 72.9, "PW6B95-D3(BJ)": 75.0, "PBE0-D3(BJ)": 77.5, "r²SCAN-D4": 82.5, "CCSD(T)": 71.6, "range": "10.9 kJ/mol, 14% of their mean size", "signs": "agree"}, "of_which_zero_point_kJ_mol": -1.6, "reaction_entropy_at_298_K_J_mol_K": 17.7, "ωB97M-V_reaction_free_energy_at_1_bar_kJ_mol": {"100 °C": 66.3, "200 °C": 64.6, "300 °C": 62.9, "400 °C": 61.2}, "paths": [{"whole_spin": "singlet", "tries": 240, "path": "The lowest found. A lower one may exist.", "stages": [{"repeated": "So it was repeated in ωB97X-V, which gave any structure and vibrations here. ", "saddle_between": "the reactants' complex and the products' complex, by descents in DFT", "imaginary_mode_cm-1": "316i", "enthalpy_over_the_free_reactants_at_298_K_kJ_mol": {"ωB97M-V": 50.8, "PW6B95-D3(BJ)": 47.0, "PBE0-D3(BJ)": 47.2, "r²SCAN-D4": 49.1, "CCSD(T)": 51.1, "range": "4.1 kJ/mol, 8% of their mean size", "signs": "agree"}, "of_which_zero_point_kJ_mol": 8.2, "entropy_at_298_K_J_mol_K": -146.5, "parting": ["W–F 2.10 Å, order 0.39", "Si–H 1.74 Å, order 0.45"], "forming": ["W–H 1.83 Å, order 0.49", "Si–F 1.84 Å, order 0.57"], "other_bonds_between_the_two": ["W–Si 3.03 Å, order 0.21"], "charge_on_the_first_reactants_atoms_e": -0.05, "structure_Å": "W 0.00 0.00 0.00; F -0.72 1.48 1.32; H 0.53 -1.59 0.20; H -0.81 -1.26 -0.80; H 0.96 -0.30 1.38; O 1.05 0.57 -1.16; Si -2.37 1.80 0.57; H -3.19 1.95 -0.67; H -3.14 0.97 1.53; H -2.16 3.21 0.98; H -1.72 0.50 -0.39"}]}], "rates": {"°C": [100, 200, 300, 400], "log10_rate_constant_cm3_per_molecule_and_s": {"ωB97M-V": [-21.2, -19.5, -18.4, -17.6], "PW6B95-D3(BJ)": [-20.7, -19.1, -18.1, -17.3], "PBE0-D3(BJ)": [-20.7, -19.2, -18.1, -17.4], "r²SCAN-D4": [-21.0, -19.4, -18.3, -17.5], "CCSD(T)": [-21.2, -19.6, -18.5, -17.7], "range": [0.5, 0.5, 0.4, 0.4]}, "ωB97M-V_log10_chance_per_collision": [-11.8, -10.2, -9.1, -8.4], "ωB97M-V_limited_at_300_°C_by": "a saddle", "ωB97M-V_tunnelling_factor_at_the_highest_saddle": [1.0, 1.0, 1.0, 1.0]}, "run_times": ["search over shapes, conformers and spins, with the learned potential OrbMol-v2, 4 runs (5 to 6 atoms): 13 to 17 s each on 4 vCPUs (Intel Xeon).", "ωB97X-D3(BJ) relaxations and vibrations, and single points in four functionals, in PySCF, 4 runs (5 to 6 atoms): 24 to 103 s each on 4 vCPUs (AMD EPYC).", "search for forms with the ligands in other places, with the learned potential OrbMol-v2, 2 runs (6 atoms): 28 to 30 s each on 4 vCPUs (AMD EPYC).", "ωB97X-D3(BJ) relaxations and vibrations, and single points in four functionals, in PySCF, 2 runs (6 atoms): 46 to 107 s each on 8 vCPUs (AMD EPYC).", "search for a reaction's path, with the learned potential OrbMol-v2, 2 runs (11 atoms): 341 to 604 s each on 16 vCPUs (AMD EPYC, Intel Xeon).", "ωB97X-D3(BJ) saddle search and vibrations, and single points in four functionals, in PySCF (11 atoms): 612 s on 8 vCPUs (AMD EPYC).", "ωB97X-V saddle search and vibrations, and single points in four functionals, in PySCF (11 atoms): 1,306 s on 16 vCPUs (AMD EPYC).", "ωB97X-D3(BJ) relaxation of a complex, its vibrations, and single points in four functionals, in PySCF (11 atoms): 368 s on 8 vCPUs (AMD EPYC).", "ωB97X-V relaxation of a complex, its vibrations, and single points in four functionals, in PySCF (11 atoms): 661 s on 16 vCPUs (AMD EPYC).", "CCSD(T) in a triple-zeta basis, and MP2 in that and a quadruple-zeta one, in PySCF (11 atoms): 541 s on 8 vCPUs (AMD EPYC).", "CCSD(T) in a triple-zeta basis, and MP2 in that and a quadruple-zeta one, in PySCF, 4 runs (5 to 6 atoms): 18 to 126 s each on 4 vCPUs (AMD EPYC)."]}